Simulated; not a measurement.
{"material": "P4₂/mnm MgF₂(100) on P4₁2₁2 TeO₂(101)", "family": "junctions of semiconductors and insulators", "design": {"substrate": "TeO2", "film": "MgF2", "fit": 1}, "method": "One abrupt interface between two stoichiometric slabs in vacuum, at 0 K, with the film strained to the substrate. Indices are on the axes of each space group's standard setting. Each crystal was relaxed beforehand in r²SCAN+rVV10 in VASP. The learned potential PET-MAD ranked its faces and endings, and with D3 chose the arrangement, and but for magnetic metals and some other magnets set the film's thinning and inner displacements and each slab's far face, which DFT holds as they are. r²SCAN+rVV10 in our DFT code (PAW, 480 eV, dipole correction) relaxed up to 6 Å on each side of the interface, and the same atoms of each slab alone, for up to three pairs of endings. The values are those of the pair with the highest work of separation less the cost of its two cuts, which is the potential's less what the bare slabs gain in DFT. Band edges are those of the unstrained bulk crystals in HSE06, plus any spin–orbit shift from r²SCAN in VASP, lined up by the atoms' potentials in each slab's middle, and followed to the interface along any field there.", "check_against_measurements": {"summary": "The valence offsets were compared with published measurements on 103 pairs, whatever face was measured, and the conduction offsets on 40, many of them derived from measured gaps. They were 0.91 and 0.93 eV off (root mean square). Half of the valence offsets were within 0.38 eV, but 19 missed by over 1 eV, and the worst by 3.9 eV. Sorted afterwards, those with a face that is said to be made neutral by a partly filled plane, or with a warning of a field, did no better than predicting no change, and those with a gap of over 6 eV were about 1.2 eV off. The work and the dipole are unchecked. About a fifth of the library was added after this comparison: most of its magnets, ordered alloys and semimetals, every crystal of over 24 atoms, and those with Pr, Nd or a noble gas.", "properties": {"valence offset": {"bar": "missed, with a mean error in a change of 0.92 eV, against a bar of 0.35 and 1.76 for predicting no change", "least_change_taken_as_resolved": "0.95 eV"}, "conduction offset": {"bar": "missed, with a mean error in a change of 0.70 eV, against a bar of 0.35 and 1.42 for predicting no change", "least_change_taken_as_resolved": "0.95 eV"}}}, "warnings": ["Nothing tests how far the two crystals would react in time, or whether this interface could be grown. Other faces, endings or oxygen contents can give very different values."], "substrate": {"formula": "TeO2", "space_group": "P4_12_12", "lattice_lengths_A": [4.776, 4.776, 7.6], "face": "(101)", "cells_in_the_ending": 1, "outer_planes_before_relaxing": "TeO₂, TeO at 0.9 Å, O at 1.2 Å, TeO at 1.7 Å", "on_the_relaxed_bare_face": "each element's outermost atom lies at a depth of 0.0 Å for O and 0.1 Å for Te", "hse06_gap_eV": 4.13, "r2scan_rvv10_gap_without_spin_orbit_coupling_eV": 3.46, "spin_orbit_coupling_included": true, "bare_ionisation_energy_eV": 7.07, "bare_electron_affinity_eV": 2.94}, "film": {"formula": "MgF2", "space_group": "P4_2/mnm", "lattice_lengths_A": [4.586, 4.586, 3.027], "face": "(100)", "cells_in_the_ending": 1, "outer_planes_before_relaxing": "F, Mg at 0.9 Å, F at 1.8 Å, F at 2.3 Å", "on_the_relaxed_bare_face": "each element's outermost atom lies at a depth of 0.0 Å for F and 1.0 Å for Mg", "note": "The lattice lengths are the unstrained crystal's, and the bare levels the strained film's.", "hse06_gap_eV": 9.63, "r2scan_rvv10_gap_without_spin_orbit_coupling_eV": 8.14, "spin_orbit_coupling_included": false, "bare_ionisation_energy_eV": 11.85, "bare_electron_affinity_eV": 2.22}, "fit": "3 cells of MgF₂(100) on 1 of TeO₂(101), with [010] along [010], in 42.9 Å² and 132 atoms; the film is strained by +4.1% and −1.1% in the plane and −1.9% along its normal", "values": {"valence_offset_eV": -3.93, "conduction_offset_eV": 1.58, "work_of_separation_J_per_m2": 0.43, "shortest_distance_across_A": 2.09, "interface_dipole_eV": 0.86, "alignment": "straddling (type I), with the lower conduction edge in TeO₂ and the higher valence edge in TeO₂"}, "standard_errors": {}, "definitions": {"valence_offset_eV": "The film's valence edge less the substrate's.", "conduction_offset_eV": "The film's conduction edge less the substrate's.", "work_of_separation_J_per_m2": "The energy to part the interface into two relaxed slabs, with the film still strained.", "shortest_distance_across_A": "The shortest distance between an atom of the substrate and one of the film.", "interface_dipole_eV": "How far joining raises the film's levels against the substrate's, from where a common vacuum level puts them."}, "search": ["the learned potential PET-MAD, with D3's dispersion, relaxed 32 placings, and has a work of separation of 0.44 J/m² for this one", "TeO₂ ends, before relaxing and in one cell of its face, in TeO₂, TeO at 0.9 Å, O at 1.2 Å, TeO at 1.7 Å", "MgF₂ ends, before relaxing and in one cell of its face, in F, Mg at 0.9 Å, F at 1.8 Å, F at 2.3 Å"], "other_endings": [], "bonding": "shortest distance across 2.09 Å (Mg–O, the film's atom first); contacts within 1.17 times their covalent radii and 0.7 Å of both atoms' shortest: Mg–O 2.3 per nm² at 2.09 Å, Mg–Te 2.3 per nm² at 3.14 Å", "structure": {"cell_A": [[4.776, 0.0, 0.0], [0.0, 8.976, 0.0], [0.0, 0.0, 51.2]], "symbols": "Te O O O Te O O Te O O O Te Te O O O Te O O Te O O O Te Te O O O Te O O Te O O O Te Te O O O Te O O Te O O O Te Te O O O Te O O Te O O O Te F Mg F F Mg F F Mg F F Mg F F Mg F F Mg F F Mg F F Mg F F Mg F F Mg F F Mg F F Mg F F Mg F F Mg F F Mg F F Mg F F Mg F F Mg F F Mg F F Mg F F Mg F F Mg F F Mg F F Mg F", "substrate_atoms": 60, "positions_from_the_learned_potential_A": [[4.73, 7.47, 6.63], [0.72, 5.41, 6.78], [3.87, 0.23, 6.53], [4.03, 2.97, 7.03], [2.68, 1.7, 7.36], [3.37, 6.71, 7.71], [1.03, 8.15, 8.12], [0.17, 4.39, 8.26], [1.56, 3.12, 8.51], [1.62, 5.57, 9.4], [3.11, 1.05, 9.1], [2.27, 7.32, 9.4], [4.69, 1.4, 10.54], [0.66, 7.74, 10.71], [4.13, 3.18, 10.76], [3.63, 5.8, 11.26], [2.5, 4.29, 11.57], [3.54, 0.51, 11.77], [1.16, 1.86, 12.19], [0.11, 7.05, 12.39], [1.23, 5.57, 12.68], [1.73, 8.14, 13.2], [3.04, 3.69, 13.27], [2.28, 0.96, 13.4], [4.67, 3.95, 14.6], [0.66, 1.22, 14.73], [4.12, 5.74, 14.8], [3.62, 8.32, 15.32], [2.5, 6.83, 15.61], [3.54, 3.05, 15.81], [1.16, 4.4, 16.23], [0.11, 0.62, 16.44], [1.23, 8.11, 16.72], [1.73, 1.71, 17.25], [3.04, 6.23, 17.31], [2.28, 3.5, 17.45], [4.67, 6.49, 18.64], [0.66, 3.76, 18.78], [4.12, 8.29, 18.84], [3.62, 1.88, 19.37], [2.5, 0.4, 19.65], [3.54, 5.59, 19.86], [1.16, 6.94, 20.28], [0.12, 3.18, 20.52], [1.23, 1.66, 20.81], [1.75, 4.26, 21.31], [3.03, 8.67, 21.34], [2.29, 6.07, 21.51], [4.7, 0.14, 22.6], [0.71, 6.44, 22.84], [3.98, 1.84, 22.69], [4.2, 4.21, 23.56], [2.65, 3.14, 23.9], [3.61, 8.3, 24.01], [1.2, 0.81, 24.13], [0.31, 5.77, 24.6], [1.88, 4.75, 24.86], [1.56, 7.24, 25.41], [3.09, 2.31, 25.52], [2.34, 8.92, 25.36], [2.08, 2.62, 44.67], [1.51, 4.12, 43.66], [0.43, 2.62, 42.8], [2.9, 4.12, 42.28], [3.84, 2.62, 41.37], [4.77, 4.12, 40.47], [2.37, 2.62, 40.03], [1.45, 4.12, 39.11], [0.52, 2.62, 38.21], [2.91, 4.12, 37.77], [3.84, 2.63, 36.86], [4.77, 4.12, 35.96], [2.38, 2.63, 35.51], [1.45, 4.12, 34.61], [0.52, 2.62, 33.71], [2.91, 4.12, 33.27], [3.84, 2.63, 32.36], [4.76, 4.12, 31.42], [2.38, 2.63, 30.96], [1.42, 4.09, 30.02], [0.45, 2.62, 29.09], [2.77, 4.07, 28.55], [3.93, 2.6, 27.42], [4.62, 4.31, 26.84], [2.08, 5.61, 44.67], [1.51, 7.11, 43.66], [0.43, 5.62, 42.8], [2.9, 7.11, 42.28], [3.84, 5.62, 41.37], [4.77, 7.11, 40.47], [2.37, 5.62, 40.03], [1.45, 7.11, 39.11], [0.52, 5.61, 38.21], [2.91, 7.11, 37.77], [3.84, 5.62, 36.86], [4.77, 7.12, 35.96], [2.38, 5.62, 35.51], [1.45, 7.11, 34.61], [0.52, 5.61, 33.71], [2.91, 7.11, 33.27], [3.84, 5.62, 32.36], [4.76, 7.11, 31.48], [2.39, 5.56, 31.01], [1.47, 7.1, 30.23], [0.51, 5.67, 29.21], [2.87, 7.12, 28.89], [3.79, 5.61, 27.97], [4.13, 7.14, 26.87], [2.08, 8.61, 44.67], [1.51, 1.13, 43.66], [0.43, 8.61, 42.8], [2.9, 1.13, 42.28], [3.84, 8.61, 41.37], [4.77, 1.13, 40.47], [2.37, 8.61, 40.03], [1.45, 1.13, 39.11], [0.52, 8.61, 38.21], [2.91, 1.13, 37.77], [3.84, 8.61, 36.86], [4.77, 1.13, 35.96], [2.38, 8.61, 35.51], [1.45, 1.13, 34.61], [0.52, 8.61, 33.71], [2.91, 1.13, 33.27], [3.84, 8.61, 32.36], [4.77, 1.14, 31.43], [2.4, 8.66, 31.01], [1.46, 1.17, 30.04], [0.57, 8.56, 29.3], [2.82, 1.15, 28.54], [3.93, 8.61, 28.06], [0.09, 0.91, 26.98]], "relaxed_positions_A": [[4.73, 7.47, 6.63], [0.72, 5.41, 6.78], [3.87, 0.23, 6.53], [4.03, 2.97, 7.03], [2.68, 1.7, 7.36], [3.37, 6.71, 7.71], [1.03, 8.15, 8.12], [0.17, 4.39, 8.26], [1.56, 3.12, 8.51], [1.62, 5.57, 9.4], [3.11, 1.05, 9.1], [2.27, 7.32, 9.4], [4.69, 1.4, 10.54], [0.66, 7.74, 10.71], [4.13, 3.18, 10.76], [3.63, 5.8, 11.26], [2.5, 4.29, 11.57], [3.54, 0.51, 11.77], [1.16, 1.86, 12.19], [0.11, 7.05, 12.39], [1.23, 5.57, 12.68], [1.73, 8.14, 13.2], [3.04, 3.69, 13.27], [2.28, 0.96, 13.4], [4.67, 3.95, 14.6], [0.66, 1.22, 14.73], [4.12, 5.74, 14.8], [3.62, 8.32, 15.32], [2.5, 6.83, 15.61], [3.54, 3.05, 15.81], [1.16, 4.4, 16.23], [0.11, 0.62, 16.44], [1.23, 8.11, 16.72], [1.73, 1.71, 17.25], [3.04, 6.23, 17.31], [2.28, 3.5, 17.45], [4.67, 6.49, 18.64], [0.66, 3.76, 18.78], [4.12, 8.29, 18.84], [3.62, 1.88, 19.37], [2.5, 0.4, 19.65], [3.54, 5.59, 19.86], [1.16, 6.94, 20.28], [0.12, 3.18, 20.51], [1.23, 1.66, 20.79], [1.74, 4.26, 21.31], [3.03, 8.7, 21.35], [2.28, 6.06, 21.49], [4.7, 0.12, 22.59], [0.71, 6.41, 22.84], [4.03, 1.83, 22.73], [4.09, 4.25, 23.52], [2.62, 3.09, 23.88], [3.62, 8.26, 23.98], [1.2, 0.71, 24.16], [0.28, 5.74, 24.57], [1.78, 4.64, 24.87], [1.62, 7.14, 25.39], [3.1, 2.29, 25.5], [2.36, 8.84, 25.34], [2.05, 2.64, 44.68], [1.49, 4.13, 43.67], [0.41, 2.64, 42.81], [2.87, 4.13, 42.29], [3.82, 2.64, 41.38], [4.75, 4.13, 40.48], [2.35, 2.64, 40.04], [1.43, 4.14, 39.12], [0.5, 2.64, 38.22], [2.89, 4.13, 37.78], [3.81, 2.64, 36.87], [4.74, 4.14, 35.97], [2.36, 2.64, 35.52], [1.43, 4.14, 34.62], [0.5, 2.64, 33.72], [2.89, 4.13, 33.28], [3.81, 2.64, 32.37], [4.74, 4.13, 31.44], [2.36, 2.65, 30.97], [1.39, 4.1, 30.02], [0.42, 2.64, 29.11], [2.74, 4.1, 28.57], [3.9, 2.6, 27.41], [4.59, 4.32, 26.86], [2.05, 5.63, 44.68], [1.49, 7.13, 43.67], [0.41, 5.63, 42.81], [2.87, 7.13, 42.29], [3.82, 5.63, 41.38], [4.75, 7.13, 40.48], [2.35, 5.63, 40.04], [1.43, 7.13, 39.12], [0.5, 5.63, 38.22], [2.89, 7.12, 37.78], [3.81, 5.63, 36.87], [4.74, 7.13, 35.97], [2.36, 5.63, 35.52], [1.43, 7.13, 34.62], [0.5, 5.63, 33.72], [2.89, 7.12, 33.28], [3.81, 5.63, 32.37], [4.74, 7.12, 31.5], [2.36, 5.57, 31.01], [1.44, 7.11, 30.23], [0.47, 5.68, 29.23], [2.82, 7.14, 28.87], [3.77, 5.63, 27.96], [4.19, 7.17, 26.89], [2.05, 8.62, 44.68], [1.49, 1.14, 43.67], [0.41, 8.62, 42.81], [2.87, 1.14, 42.29], [3.82, 8.62, 41.38], [4.75, 1.14, 40.48], [2.35, 8.62, 40.04], [1.43, 1.14, 39.12], [0.5, 8.62, 38.22], [2.89, 1.14, 37.78], [3.81, 8.62, 36.87], [4.74, 1.15, 35.97], [2.36, 8.62, 35.52], [1.43, 1.14, 34.62], [0.5, 8.62, 33.72], [2.89, 1.14, 33.28], [3.81, 8.62, 32.37], [4.75, 1.15, 31.45], [2.39, 8.67, 31.01], [1.43, 1.19, 30.04], [0.53, 8.58, 29.32], [2.79, 1.17, 28.55], [3.9, 8.63, 28.07], [0.08, 0.93, 27.02]], "largest_force_eV_per_A": 0.063}, "run_times": ["structure search with the learned potential PET-MAD and D3 (132 atoms): 237 s on 16 vCPUs (Intel Xeon).", "r²SCAN+rVV10 potentials and edges of a bulk crystal in our DFT code, 2 runs (6 to 12 atoms): 3 to 5 s each on 16 vCPUs (AMD EPYC).", "HSE06 band edges of a bulk crystal in our DFT code, 2 runs (6 to 12 atoms): 5 to 10 s each on 16 vCPUs (AMD EPYC, Intel Xeon).", "r²SCAN+rVV10 relaxation of a slab in our DFT code, 3 runs (60 to 132 atoms): 49 to 340 s each on 16 vCPUs (AMD EPYC).", "r²SCAN+rVV10 single point of a slab in our DFT code, 3 runs (60 to 132 atoms): 33 to 417 s each on 16 vCPUs (AMD EPYC, Intel Xeon)."]}